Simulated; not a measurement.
{"reaction": "Rh(CH3O)2Cl + CH3OH → Rh(CH3O)3 + HCl", "what": "Protolysis in the gas: the CH3O of CH3OH takes the place of Cl on Rh, and that leaves with its H.", "about": "One reaction of two uncharged molecules in the gas. The first is a precursor for atomic layer or chemical vapour deposition, a fragment of one or the product of its earlier exchanges, and the other a co-reactant, etchant, by-product or radical that it may meet. Such reactions run where doses overlap, and are only analogues of those on a surface. The reaction was listed by rule, so the same pair may react faster in another way, and its molecules may never have been made. Each is taken as a monomer, though some, such as BH3 and many of Al's, dimerise. Formulas show which atoms are joined, and no multiple bonds.", "method": {"program": "PySCF 2.15.1, in Gaussian basis sets with density fitting. Elements beyond Kr have scalar-relativistic core potentials, and lighter ones no relativity.", "search": "The learned potential OrbMol-v2 searched each molecule's shapes, conformers and spins. It sought the path from random guesses with the bonds half made, and by drawing the free molecules together, and followed each saddle down on both sides. Isomers of one complex are taken to interconvert freely.", "structures": "The lowest few forms of each molecule and the lowest path's saddles were relaxed in ωB97X-D3(BJ), in def2-TZVP with def2-SVP on C and H. So were that path's intermediates, and the reactants' complex and the deepest one where the potential binds them by over 34 kJ/mol, in one whole spin. That functional also gave the harmonic vibrations (by finite differences), the dipoles, the Mayer bond orders and the Hirshfeld charges, whose free atoms are spherical, spin-restricted Hartree–Fock ones.", "energies": "Single points on those structures in def2-TZVPD, with no counterpoise correction. ωB97M-V is the main method, and each molecule has the spin that is lowest in it. Open shells are unrestricted, and so is a singlet saddle, pair's complex or molecule with a partly filled d shell, where ωB97X-D3(BJ) finds that lower. Those states were tested for stability only in that functional, from which the others start. The d⁰ molecules of Cr, Ru and Os were tested too, unless a doubt says otherwise, but are taken as open shells only where all four functionals prefer that by 8 kJ/mol or more, since exact exchange favours it. Other singlet molecules are restricted and untested. r²SCAN has no exact exchange, and usually puts barriers too low. Spin–orbit coupling is left out, but for the levels of free O, OH and halogen atoms, which are from separate first-order PBE0 runs in our DFT code.", "CCSD(T)": "On restricted Hartree–Fock orbitals with a frozen core, in def2-TZVPP, plus MP2's change on going to def2-QZVPP. It isn't extrapolated to a complete basis. Transition metals' outer s and p shells, and the d shells of Ga to Br and In to I, are correlated in these valence bases with no counterpoise correction, which overbinds their saddles and complexes (by up to 26 kJ/mol, or 39%, in a few tests in MP2).", "thermal_terms": "Ideal gases at 1 bar, of rigid rotors with unscaled harmonic vibrations, each in one conformer. The entropy of modes under about 100 cm⁻¹ is damped by Grimme's formula. All the methods share these terms.", "rates": "Transition-state theory from the free reactants over each saddle, with Eckart's tunnelling. That is in series with their meeting, as hard spheres 5 Å across, and with the products' parting, by detailed balance with such a meeting (or for a single product, with its falling apart at kT/h). They're forward rates, in the limit of high pressure, with any complex in a steady state. An error of 10 kJ/mol changes one eightfold at 300 °C. The shared entropies' error can be tenfold too, and isn't in the spread."}, "known_errors": ["Against measurements on small molecules, ωB97M-V missed three of our five marks. Its reaction enthalpies are off by 7 kJ/mol on average (8%) in 27 cases with no transition metal, which passed, and by 20 (24%) in 14 with one, which missed. Its 16 rates of abstraction are off threefold on average, which passed. Its 12 other rates are off twentyfold, and their changes between like cases by 106%, which missed. The worst are its only two of transition metals: Ti(NMe2)4 with NH3 is ten million times too slow, for no known reason, and Fe(CO)4 with H2, which changes spin, 20,000 times too fast. Its 20 activation energies are off by 7 kJ/mol (42%), which missed. In that order CCSD(T), which lacks that Ti case, is off by 6%, 16%, elevenfold, eightfold and 21%. Four more cases have no calculated rate. Nearly all the rates are of silanes and germanes, and none is of Mo, W, Ru, Rh or Ir, nor of an exchange between centres, a silylation, an addition to an oxo or a transfer of O.", "In 47 random cases with a rate, most of them small, a separate search from other random starts gave one over ten times higher in 1 (2%), by 300,000 times, and over ten times lower in 2.", "DFT refines only the potential's lowest saddle for a stage, unless that fails. "], "molecules": {"Rh(CH3O)2Cl": {"spin": "singlet", "other_spins_over_it_kJ_mol": {"triplet": {"ωB97M-V": 21.1, "PW6B95-D3(BJ)": 14.6, "PBE0-D3(BJ)": 11.1, "r²SCAN-D4": 10.2}}, "reacting_bonds": ["Rh–Cl 2.22 Å, order 0.95"], "charges_e": ["Rh +0.52"], "dipole_D": 2.85, "symmetry_number": 1}, "CH3OH": {"spin": "singlet", "reacting_bonds": ["H–O 0.96 Å, order 0.98"], "dipole_D": 1.78, "symmetry_number": 1}, "Rh(CH3O)3": {"spin": "singlet", "other_spins_over_it_kJ_mol": {"triplet": {"ωB97M-V": 30.8, "PW6B95-D3(BJ)": 28.9, "PBE0-D3(BJ)": 28.2, "r²SCAN-D4": 28.0}}, "reacting_bonds": ["Rh–O 1.83 Å, order 0.88"], "charges_e": ["Rh +0.53"], "dipole_D": 3.55, "symmetry_number": 3}, "HCl": {"spin": "singlet", "reacting_bonds": ["H–Cl 1.28 Å, order 0.99"], "dipole_D": 1.26, "symmetry_number": 1}}, "reaction_enthalpy_at_298_K_kJ_mol": {"ωB97M-V": 60.4, "PW6B95-D3(BJ)": 59.1, "PBE0-D3(BJ)": 56.4, "r²SCAN-D4": 42.4, "CCSD(T)": 49.4, "range": "18.0 kJ/mol, 34% of their mean size", "signs": "agree"}, "of_which_zero_point_kJ_mol": -11.2, "reaction_entropy_at_298_K_J_mol_K": -33.5, "ωB97M-V_reaction_free_energy_at_1_bar_kJ_mol": {"100 °C": 73.0, "200 °C": 76.2, "300 °C": 79.3, "400 °C": 82.3}, "paths": [{"whole_spin": "singlet", "tries": 184, "path": "The lowest found. A lower one may exist.", "stages": [{"imaginary_mode_cm-1": "114i", "enthalpy_over_the_free_reactants_at_298_K_kJ_mol": {"ωB97M-V": 42.4, "PW6B95-D3(BJ)": 49.2, "PBE0-D3(BJ)": 47.7, "r²SCAN-D4": 34.4, "CCSD(T)": 45.9, "range": "14.8 kJ/mol, 34% of their mean size", "signs": "agree"}, "of_which_zero_point_kJ_mol": -7.6, "entropy_at_298_K_J_mol_K": -170.3, "parting": ["Rh–Cl 2.58 Å, order 0.41", "H–O 1.58 Å, order 0.12"], "forming": ["Rh–O 1.90 Å, order 0.75", "H–Cl 1.36 Å, order 0.79"], "charge_on_the_first_reactants_atoms_e": 0.03, "structure_Å": "Rh 0.00 0.00 0.00; C 0.49 -2.63 -0.78; H 1.52 -2.71 -0.40; H -0.20 -2.91 0.04; H 0.37 -3.38 -1.58; O 0.21 -1.36 -1.32; C 2.80 0.05 -0.01; H 3.67 -0.02 0.66; H 2.78 -0.82 -0.68; H 2.91 0.97 -0.63; O 1.64 0.15 0.79; Cl -0.81 2.01 1.41; C -0.42 1.32 -2.50; H -0.28 0.34 -2.97; H -1.17 1.90 -3.07; H 0.53 1.88 -2.51; O -0.90 1.17 -1.18; H -1.06 2.11 0.08"}], "lowest_complexes_found": [{"what": "the reactants' complex", "enthalpy_over_the_free_reactants_at_298_K_kJ_mol": {"ωB97M-V": -67.5, "PW6B95-D3(BJ)": -57.0, "PBE0-D3(BJ)": -53.9, "r²SCAN-D4": -54.1, "range": "13.6 kJ/mol, 23% of their mean size", "signs": "agree"}, "entropy_at_298_K_J_mol_K": -165.7, "parting": ["Rh–Cl 2.23 Å, order 0.92", "H–O 0.97 Å, order 0.92"], "forming": ["Rh–O 2.17 Å, order 0.33", "H–Cl 3.53 Å, order 0.00"], "charge_on_the_first_reactants_atoms_e": -0.14}]}], "rates": {"°C": [100, 200, 300, 400], "log10_rate_constant_cm3_per_molecule_and_s": {"ωB97M-V": [-21.3, -19.8, -18.8, -18.1], "PW6B95-D3(BJ)": [-22.2, -20.6, -19.5, -18.6], "PBE0-D3(BJ)": [-22.0, -20.4, -19.3, -18.5], "r²SCAN-D4": [-20.1, -18.9, -18.1, -17.5], "CCSD(T)": [-21.8, -20.2, -19.2, -18.4], "range": [2.1, 1.7, 1.4, 1.1]}, "ωB97M-V_log10_chance_per_collision": [-11.9, -10.5, -9.6, -8.9], "ωB97M-V_limited_at_300_°C_by": "a saddle", "ωB97M-V_tunnelling_factor_at_the_highest_saddle": [1.0, 1.0, 1.0, 1.0]}, "run_times": ["search over shapes, conformers and spins, with the learned potential OrbMol-v2, 4 runs (2 to 16 atoms): 10 to 127 s each on 4 vCPUs (AMD EPYC).", "ωB97X-D3(BJ) relaxations and vibrations, and single points in four functionals, in PySCF, 2 runs (12 to 16 atoms): 1,641 to 2,170 s each on 16 vCPUs (AMD EPYC).", "ωB97X-D3(BJ) relaxations and vibrations, and single points in four functionals, in PySCF, 2 runs (2 to 6 atoms): 8 to 31 s each on 4 vCPUs (AMD EPYC).", "search for a reaction's path, with the learned potential OrbMol-v2, 2 runs (18 atoms): 679 to 717 s each on 16 vCPUs (AMD EPYC).", "ωB97X-D3(BJ) saddle search and vibrations, and single points in four functionals, in PySCF (18 atoms): 2,448 s on 8 vCPUs (Intel Xeon).", "ωB97X-D3(BJ) relaxation of a complex, its vibrations, and single points in four functionals, in PySCF (18 atoms): 1,146 s on 8 vCPUs (AMD EPYC).", "CCSD(T) in a triple-zeta basis, and MP2 in that and a quadruple-zeta one, in PySCF, 2 runs (16 to 18 atoms): 5,511 to 15,139 s each on 32 vCPUs (AMD EPYC, Intel Xeon).", "CCSD(T) in a triple-zeta basis, and MP2 in that and a quadruple-zeta one, in PySCF (12 atoms): 1,704 s on 16 vCPUs (AMD EPYC).", "CCSD(T) in a triple-zeta basis, and MP2 in that and a quadruple-zeta one, in PySCF, 2 runs (2 to 6 atoms): 4 to 21 s each on 4 vCPUs (AMD EPYC)."]}